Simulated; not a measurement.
{"formula": "LaY3O6", "space_group": "C2", "property": "dielectric response", "method": {"name": "r²SCAN perturbation theory, at 0 K", "program": "dft", "known_error": "In our tests against measurements, in r²SCAN, electronic permittivities of main-group and closed-shell compounds were typically 4% too high (65 crystals), and static ones under 20 were 4% off (85, mostly measured at room temperature)."}, "notes": ["The indices and the reflectance, at normal incidence, hold well below the gap and above the vibrations, and the polarisability is by Clausius and Mossotti's relation. A single permittivity is a mean over directions, and the single index and the reflectance follow from the mean electronic permittivity. The principal indices are listed lowest first, and the birefringence is their spread.", "Tensors have x along a and y in the plane of a and b, and a Born tensor is that of the atom at its site's listed position, with a row for each direction of the field. An element's sites are numbered in the structure's order.", "The listed frequencies are harmonic, at Γ and transverse, with each degenerate set given once. Stability away from Γ wasn't calculated.", "The static permittivity is for a cell that keeps its shape, so it leaves out any part from a piezoelectric strain.", "The remaining notes are on the crystal's structure and ground state.", "The gap in r²SCAN is typically 20 to 30% too narrow, by our tests."], "structure": {"cell": {"a": 15.293, "b": 10.789, "c": 10.785, "beta": 134.85}, "sites": [["La", "2a", 0, 0, 0], ["La", "2a", 0, 0.4939, 0], ["La", "4c", 0.03, 0.7764, 0.2831], ["Y", "2b", 0, 0.0609, 0.5], ["Y", "2b", 0, 0.5543, 0.5], ["Y", "4c", 0.0344, 0.2758, 0.7812], ["Y", "4c", 0.2415, 0.2789, 0.7386], ["Y", "4c", 0.2485, 0.5261, 0.9667], ["Y", "4c", 0.2487, 0.0262, 0.5339], ["Y", "4c", 0.2497, 0.2742, 0.249], ["O", "4c", 0.1056, 0.4049, 0.7045], ["O", "4c", 0.114, 0.1517, 0.0087], ["O", "4c", 0.1152, 0.1755, 0.4747], ["O", "4c", 0.1156, 0.9096, 0.5266], ["O", "4c", 0.1232, 0.3699, 0.2684], ["O", "4c", 0.1227, 0.6482, 0.2189], ["O", "4c", 0.123, 0.6698, 0.7568], ["O", "4c", 0.1317, 0.8761, 0.993], ["O", "4c", 0.1519, 0.1361, 0.7811], ["O", "4c", 0.1534, 0.6302, 0.5256], ["O", "4c", 0.1565, 0.4112, 0.0219], ["O", "4c", 0.1591, 0.9171, 0.2917]], "relaxed_in": "r²SCAN", "starting_structure": "a guess, made by putting other elements into another crystal's structure, and relaxing or resizing it with learned potentials"}, "values": {"static_permittivity": 14.1, "electronic_permittivity": 3.83, "ionic_permittivity": 10.2, "refractive_index": 1.96, "principal_refractive_indices": [1.955, 1.959, 1.96], "birefringence": 0.005, "reflectance_below_the_gap": 0.105, "electronic_polarisability_Å3_per_formula_unit": 18.3, "static_permittivity_tensor": [[14.1, 0, 0.1], [0, 14.1, 0], [0.1, 0, 14.1]], "electronic_permittivity_tensor": [[3.83, 0, 0.01], [0, 3.84, 0], [0.01, 0, 3.83]], "born_charges_e": [{"site": "La1", "mean": 3.97, "tensor": [[4.45, 0, 0.16], [0, 3.87, 0], [0.2, 0, 3.59]]}, {"site": "La2", "mean": 3.94, "tensor": [[3.58, 0, 0.26], [0, 3.8, 0], [0.26, 0, 4.44]]}, {"site": "La3", "mean": 3.95, "tensor": [[4.06, 0.35, -0.09], [0.3, 3.83, -0.3], [-0.12, -0.31, 3.97]]}, {"site": "Y1", "mean": 3.6, "tensor": [[4.09, 0, 0.26], [0, 3.45, 0], [0.23, 0, 3.27]]}, {"site": "Y2", "mean": 3.63, "tensor": [[3.29, 0, 0.15], [0, 3.52, 0], [0.12, 0, 4.07]]}, {"site": "Y3", "mean": 3.61, "tensor": [[3.63, -0.22, -0.24], [-0.22, 3.52, 0.2], [-0.22, 0.25, 3.68]]}, {"site": "Y4", "mean": 3.79, "tensor": [[4.26, 0.01, 0.02], [-0.07, 3.81, 0.63], [-0.03, 0.64, 3.3]]}, {"site": "Y5", "mean": 3.63, "tensor": [[3.53, 0.26, 0.02], [0.26, 3.89, 0.22], [0.01, 0.15, 3.46]]}, {"site": "Y6", "mean": 3.63, "tensor": [[3.48, 0.22, 0.01], [0.27, 3.86, 0.31], [0.02, 0.31, 3.53]]}, {"site": "Y7", "mean": 3.78, "tensor": [[3.29, -0.65, -0.01], [-0.63, 3.8, 0.09], [0.03, 0, 4.25]]}, {"site": "O1", "mean": -2.46, "tensor": [[-2.32, 0.02, 0.04], [-0.02, -2.7, 0.29], [0.07, 0.39, -2.34]]}, {"site": "O2", "mean": -2.53, "tensor": [[-2.44, -0.44, 0.05], [-0.4, -2.81, 0], [0.03, -0.02, -2.34]]}, {"site": "O3", "mean": -2.44, "tensor": [[-2.31, 0.06, -0.16], [0.12, -2.35, 0.19], [-0.25, 0.17, -2.67]]}, {"site": "O4", "mean": -2.49, "tensor": [[-2.36, 0.33, 0.02], [0.24, -2.73, -0.02], [0, 0.03, -2.38]]}, {"site": "O5", "mean": -2.46, "tensor": [[-2.64, -0.17, -0.23], [-0.17, -2.35, -0.08], [-0.16, 0.01, -2.38]]}, {"site": "O6", "mean": -2.57, "tensor": [[-2.41, -0.02, -0.02], [0.01, -2.85, -0.36], [0.01, -0.37, -2.44]]}, {"site": "O7", "mean": -2.53, "tensor": [[-2.85, 0.24, -0.26], [0.21, -2.43, 0.18], [-0.21, 0.15, -2.31]]}, {"site": "O8", "mean": -2.54, "tensor": [[-2.4, -0.1, -0.21], [-0.16, -2.43, -0.17], [-0.25, -0.22, -2.8]]}, {"site": "O9", "mean": -2.42, "tensor": [[-2.32, -0.11, 0.14], [-0.13, -2.29, 0.23], [0.18, 0.13, -2.66]]}, {"site": "O10", "mean": -2.47, "tensor": [[-2.67, 0.13, 0.19], [0.23, -2.35, -0.01], [0.12, 0, -2.38]]}, {"site": "O11", "mean": -2.5, "tensor": [[-2.84, -0.12, 0.19], [-0.17, -2.35, 0.17], [0.16, 0.13, -2.32]]}, {"site": "O12", "mean": -2.55, "tensor": [[-2.39, 0.03, 0.13], [0.05, -2.42, -0.17], [0.21, -0.12, -2.84]]}], "infrared_active_frequencies_cm-1": [90, 98, 103, 104, 107, 112, 116, 117, 118, 118, 122, 131, 136, 138, 146, 147, 151, 151, 154, 155, 157, 160, 164, 171, 173, 174, 179, 186, 186, 190, 200, 207, 212, 213, 215, 218, 222, 223, 225, 229, 229, 234, 265, 267, 269, 273, 276, 279, 285, 285, 289, 293, 294, 295, 297, 300, 300, 301, 303, 306, 308, 309, 315, 317, 319, 321, 325, 328, 329, 330, 332, 333, 333, 339, 342, 346, 347, 355, 358, 358, 360, 366, 366, 371, 380, 384, 387, 389, 396, 408, 410, 410, 413, 418, 421, 428, 431, 434, 437, 447, 456, 461, 498, 503, 513, 514, 536, 540, 540, 541, 550, 552, 563, 569, 572, 574, 577], "permittivity_that_each_adds": [0.01, 0.0, 0.01, 0.0, 0.0, 0.0, 0.0, 0.02, 0.01, 0.0, 0.0, 0.0, 0.04, 0.03, 0.05, 0.0, 0.02, 0.0, 0.02, 0.0, 0.01, 0.01, 0.01, 0.01, 0.01, 0.02, 0.02, 0.0, 0.01, 0.0, 0.0, 0.23, 0.0, 0.01, 0.02, 0.07, 0.03, 0.03, 0.04, 0.02, 0.04, 0.0, 0.84, 0.77, 0.44, 0.16, 0.0, 0.27, 0.02, 0.93, 0.11, 0.53, 0.27, 0.05, 0.82, 0.02, 0.14, 0.03, 0.27, 0.04, 0.0, 0.07, 0.02, 0.49, 0.03, 0.03, 0.21, 0.49, 0.02, 0.01, 0.24, 0.06, 0.29, 0.98, 0.18, 0.09, 0.09, 0.01, 0.07, 0.01, 0.0, 0.01, 0.02, 0.02, 0.01, 0.01, 0.04, 0.02, 0.03, 0.0, 0.0, 0.0, 0.01, 0.0, 0.02, 0.02, 0.0, 0.0, 0.01, 0.0, 0.0, 0.0, 0.0, 0.0, 0.0, 0.0, 0.02, 0.02, 0.04, 0.0, 0.0, 0.0, 0.0, 0.0, 0.0, 0.0, 0.0], "other_optical_frequencies_cm-1": [], "highest_polar_longitudinal_frequency_cm-1": 603}, "ground_state": {"method": "r²SCAN", "program": "dft", "energy_above_hull_meV_per_atom": 22, "magnetic_order": "none"}, "notes_on_the_results": {"notes": ["Of the 10.2 that the ions add to the mean permittivity, 0.98 comes from the vibration at 339 cm⁻¹ (kinetic energy 88% O and 10% Y), 0.93 from that at 285 cm⁻¹ (75% O and 21% Y) and 0.84 from that at 265 cm⁻¹ (77% O and 22% Y). The lowest vibration that adds 0.1 or more is at 207 cm⁻¹ (63% Y, 19% La and 18% O), and adds 0.23. The polar vibrations' mean frequency, weighted by what each adds and taken over inverse squares, is 284 cm⁻¹.", "The lowest optical vibration's kinetic energy is 76% La and 17% Y, and the highest one's 96% O."]}, "run_times": {"this_property": ["r²SCAN DFPT Γ-point phonons, permittivity and Born charges with their ground state (40 atoms, 24 k-points, further k-points of its own for the field's response): 4.6 min on 16 vCPUs (AMD EPYC)."]}}